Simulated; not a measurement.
{"series": "Diffusion of Ru along grain boundaries of Co (fcc)", "what_changes": "the boundary", "about": "These values are gathered from the members' own records, and the series may have further members that aren't given here. A pair of members is compared in the methods that have both. The methods disagree on it if two put it in opposite orders, each by more than any stated margin, and it's otherwise too close to tell if one is within that margin. Signs are counted likewise. A percentage is null where the mean size is within the margin. Agreement between methods doesn't show that they're right.", "quantities": [{"quantity": "activation energy in the easiest direction, in eV", "methods_and_checks": ["Each activation energy counts from the lowest state in its own cell, so a boundary that binds the mover can have a higher one than the crystal and still carry more. H, B, C, N and O were made to travel only as interstitials. This sort missed its lab check, of activation energies in metals. Differences between guests in one metal were off by 0.41 eV, or 148% of their measured size. Differences between metals' self-diffusion were off by 0.50 eV, or 54% of their measured size. Most guests' measurements are of the triple product, which includes segregation, and were compared with the route's top over the guest in the perfect crystal. The median of three of our higher-energy boundaries stood for a polycrystal. Each was taken in its easiest direction, though a real polycrystal needs the harder ones too."], "members": [{"member": "Σ3 (111)[1-10] symmetric tilt boundary"}, {"member": "Σ11 (113)[1-10] symmetric tilt boundary"}, {"member": "Σ5 (310)[001] symmetric tilt boundary"}]}, {"quantity": "segregation energy of the lowest state, in eV (negative where it's bound)", "methods_and_checks": ["Each activation energy counts from the lowest state in its own cell, so a boundary that binds the mover can have a higher one than the crystal and still carry more. H, B, C, N and O were made to travel only as interstitials. This sort missed its lab check, of activation energies in metals. Differences between guests in one metal were off by 0.41 eV, or 148% of their measured size. Differences between metals' self-diffusion were off by 0.50 eV, or 54% of their measured size. Most guests' measurements are of the triple product, which includes segregation, and were compared with the route's top over the guest in the perfect crystal. The median of three of our higher-energy boundaries stood for a polycrystal. Each was taken in its easiest direction, though a real polycrystal needs the harder ones too."], "members": [{"member": "Σ3 (111)[1-10] symmetric tilt boundary"}, {"member": "Σ11 (113)[1-10] symmetric tilt boundary"}, {"member": "Σ5 (310)[001] symmetric tilt boundary"}]}, {"quantity": "activation energy in the easiest direction less the perfect crystal's, in eV", "methods_and_checks": ["Each activation energy counts from the lowest state in its own cell, so a boundary that binds the mover can have a higher one than the crystal and still carry more. H, B, C, N and O were made to travel only as interstitials. This sort missed its lab check, of activation energies in metals. Differences between guests in one metal were off by 0.41 eV, or 148% of their measured size. Differences between metals' self-diffusion were off by 0.50 eV, or 54% of their measured size. Most guests' measurements are of the triple product, which includes segregation, and were compared with the route's top over the guest in the perfect crystal. The median of three of our higher-energy boundaries stood for a polycrystal. Each was taken in its easiest direction, though a real polycrystal needs the harder ones too."], "members": [{"member": "Σ3 (111)[1-10] symmetric tilt boundary"}, {"member": "Σ11 (113)[1-10] symmetric tilt boundary"}, {"member": "Σ5 (310)[001] symmetric tilt boundary"}]}, {"quantity": "activation energy of that mover's dilute flux in the easiest direction less the perfect crystal's, in eV (with the segregation energy counted)", "methods_and_checks": ["Each activation energy counts from the lowest state in its own cell, so a boundary that binds the mover can have a higher one than the crystal and still carry more. H, B, C, N and O were made to travel only as interstitials. This sort missed its lab check, of activation energies in metals. Differences between guests in one metal were off by 0.41 eV, or 148% of their measured size. Differences between metals' self-diffusion were off by 0.50 eV, or 54% of their measured size. Most guests' measurements are of the triple product, which includes segregation, and were compared with the route's top over the guest in the perfect crystal. The median of three of our higher-energy boundaries stood for a polycrystal. Each was taken in its easiest direction, though a real polycrystal needs the harder ones too."], "members": [{"member": "Σ3 (111)[1-10] symmetric tilt boundary"}, {"member": "Σ11 (113)[1-10] symmetric tilt boundary"}, {"member": "Σ5 (310)[001] symmetric tilt boundary"}]}]}